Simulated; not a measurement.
{"formula": "CmIrO4", "space_group": "P2_1/c", "property": "Bader charges", "method": {"name": "r²SCAN, with Bader's analysis of the density", "program": "our DFT code", "known_error": "In our tests on over 100 crystals, our DFT code's and VASP's mean charges of an element differed by 0.01 e in the median, and by about 0.3 e at most, in perchlorates, where our DFT code's match a calculation with all the electrons."}, "notes": ["Sites are numbered by element in the order of the structure's list, and are given only where an element's atoms differ by 0.05 e or more.", "A Bader charge is not an oxidation state: in a salt it's usually smaller, and in an alloy it also counts how the atoms share the space.", "Our own script averages the atoms' charges, and gives any maximum of the density on a bond between two like atoms of a non-metal or metalloid to those atoms.", "Electrons between the atoms, as in an electride, count as an atom's unless the density has a maximum there.", "The values leave out spin–orbit coupling.", "The remaining notes are on the crystal's structure and ground state.", "Nearly all the compounds of Cm from which the hull is built are copies of like elements' compounds, so a missing competing phase is likelier than usual.", "Without a U, r²SCAN can turn an insulating oxide or halide with moments into a metal.", "The magnetic orders were compared without spin–orbit coupling, which is strong on Ir, and can change which is lowest.", "r²SCAN can give a metal moments that are too large, or that the real one lacks, and can choose the wrong order."], "structure": {"cell": {"a": 7.559, "b": 5.438, "c": 7.502, "beta": 99.89}, "sites": [["Cm", "4e", 0.16, 0.2229, 0.3977], ["Ir", "4e", 0.3379, 0.729, 0.2014], ["O", "4e", 0.1128, 0.527, 0.1755], ["O", "4e", 0.1828, 0.0047, 0.1268], ["O", "4e", 0.333, 0.6338, 0.948], ["O", "4e", 0.4412, 0.0906, 0.7974]], "relaxed_in": "r²SCAN", "starting_structure": "a guess, made by putting other elements into another crystal's structure, with its cell estimated from like compounds, by learned potentials and a fit to DFT's volumes"}, "values": {"mean_charges_e": {"Cm": 2.22, "Ir": 2.02, "O": -1.06}, "charges_of_unlike_sites_e": {"O1": -1.18, "O2": -1.1, "O3": -1.0, "O4": -0.96}, "mean_basin_volumes_Å3": {"Cm": 16.5, "Ir": 11.7, "O": 11.9}}, "ground_state": {"method": "r²SCAN", "program": "our DFT code", "energy_above_hull_meV_per_atom": 15, "magnetic_order": "ferrimagnetic"}, "notes_on_the_results": {"notes": ["The remaining notes are on the crystal's structure and ground state.", "Spin–orbit coupling takes the ground state's density of states at the Fermi level from 0.29 to 0.41 per eV per atom."]}, "run_times": {"this_property": ["Our DFT code, r²SCAN single point with Bader charges (24 atoms, 336 k-points, spin-polarised): 71 s on 16 vCPUs (AMD EPYC)."]}}